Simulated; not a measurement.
{"formula": "Ba3Ge6O9N4", "space_group": "P3", "property": "Raman spectrum", "method": {"name": "harmonic modes at Γ, from force constants, Born charges and Raman tensors by perturbation theory in r²SCAN, with Placzek's formula for a powder's areas at 532 nm and 300 K, off resonance", "program": "The DFT code, with our own scripts for the modes, their symmetries and their areas", "known_error": "In our tests on 40 insulators, half of 110 measured Raman lines were met within 1.4%, and nine in ten within 7%; the line of largest area was the one that is measured strongest in 8 of 10 crystals (whose spectra we took from memory), and no efficiency was set against a measured one."}, "notes": ["Strongest means of largest area. Widths aren't calculated, and a narrow line may stand taller.", "Only a few kinds of bond are examined in naming a mode's motion, so it may also stretch others.", "Stability away from Γ wasn't calculated.", "The remaining notes are on the crystal's structure and ground state.", "The gap in r²SCAN is typically 20 to 30% too narrow, by our tests."], "structure": {"cell": {"a": 7.54, "c": 6.974}, "sites": [["Ba", "1a", 0, 0, 0], ["Ba", "1b", "1/3", "2/3", 0.1364], ["Ba", "1c", "2/3", "1/3", 0.1728], ["Ge", "3d", 0.037, 0.7818, 0.4745], ["Ge", "3d", 0.4456, 0.0672, 0.6996], ["O", "3d", 0.0043, 0.3745, 0.9327], ["O", "3d", 0.1165, 0.42, 0.5178], ["O", "3d", 0.2935, 0.2886, 0.2378], ["N", "1a", 0, 0, 0.5334], ["N", "3d", 0.4197, 0.2936, 0.6432]], "relaxed_in": "r²SCAN", "starting_structure": "a guess, made by putting other elements into another crystal's structure, and relaxing or resizing it with learned potentials"}, "values": {"lines_allowed_by_symmetry": 42, "strongest_line_cm-1": 827, "strongest_line_percent_of_area": 14, "strongest_line_efficiency_1e-9_per_cm_per_sr": 68, "total_efficiency_1e-9_per_cm_per_sr": 490, "lines": [{"frequency_cm-1": 64, "symmetry": "E", "area_percent_of_strongest": 6, "kinetic_energy_and_motion": "Ba 46%, Ge 27%, N 16%"}, {"frequency_cm-1": 66, "symmetry": "A", "area_percent_of_strongest": 1, "kinetic_energy_and_motion": "Ba 95%"}, {"frequency_cm-1": 80, "symmetry": "A", "area_percent_of_strongest": 10, "kinetic_energy_and_motion": "Ba 95%"}, {"frequency_cm-1": 95, "symmetry": "E", "area_percent_of_strongest": 2, "kinetic_energy_and_motion": "Ba 89%"}, {"frequency_cm-1": 101, "symmetry": "E", "area_percent_of_strongest": 4, "kinetic_energy_and_motion": "Ba 80%"}, {"frequency_cm-1": 111, "symmetry": "A", "area_percent_of_strongest": 3, "kinetic_energy_and_motion": "Ba 62%, Ge 21%"}, {"frequency_cm-1": 112, "symmetry": "E", "area_percent_of_strongest": 18, "kinetic_energy_and_motion": "O 61%, Ge 32%"}, {"frequency_cm-1": 128, "symmetry": "E", "area_percent_of_strongest": 8, "kinetic_energy_and_motion": "Ba 31%, Ge 26%, O 22%"}, {"frequency_cm-1": 136, "symmetry": "A", "area_percent_of_strongest": 25, "kinetic_energy_and_motion": "O 71%, Ge 19%"}, {"frequency_cm-1": 159, "symmetry": "A", "area_percent_of_strongest": 6, "kinetic_energy_and_motion": "Ge 49%, O 36%"}, {"frequency_cm-1": 172, "symmetry": "E", "area_percent_of_strongest": 9, "kinetic_energy_and_motion": "Ge 66%, O 27%"}, {"frequency_cm-1": 180, "symmetry": "A", "area_percent_of_strongest": 12, "kinetic_energy_and_motion": "Ge 64%, O 21%"}, {"frequency_cm-1": 198, "symmetry": "A", "area_percent_of_strongest": 40, "kinetic_energy_and_motion": "Ge 64%, O 30%"}, {"frequency_cm-1": 210, "symmetry": "E", "area_percent_of_strongest": 26, "kinetic_energy_and_motion": "Ge 46%, O 40%"}, {"frequency_cm-1": 223, "symmetry": "E", "area_percent_of_strongest": 37, "kinetic_energy_and_motion": "Ge 45%, O 38%"}, {"frequency_cm-1": 238, "symmetry": "A", "area_percent_of_strongest": 27, "kinetic_energy_and_motion": "O 57%, Ge 31%"}, {"frequency_cm-1": 242, "symmetry": "E", "area_percent_of_strongest": 16, "kinetic_energy_and_motion": "O 67%, Ge 29%"}, {"frequency_cm-1": 259, "symmetry": "E", "area_percent_of_strongest": 45, "kinetic_energy_and_motion": "O 70%, Ge 27%"}, {"frequency_cm-1": 277, "symmetry": "A", "area_percent_of_strongest": 64, "kinetic_energy_and_motion": "O 53%, Ge 45%"}, {"frequency_cm-1": 277, "symmetry": "E", "area_percent_of_strongest": 20, "kinetic_energy_and_motion": "O 67%, Ge 30%"}, {"frequency_cm-1": 291, "symmetry": "A", "area_percent_of_strongest": 2, "kinetic_energy_and_motion": "O 68%, Ge 28%"}, {"frequency_cm-1": 295, "symmetry": "E", "area_percent_of_strongest": 29, "kinetic_energy_and_motion": "O 62%, Ge 33%"}, {"frequency_cm-1": 306, "symmetry": "A", "area_percent_of_strongest": 9, "kinetic_energy_and_motion": "O 71%, Ge 28%"}, {"frequency_cm-1": 328, "symmetry": "A", "area_percent_of_strongest": 38, "kinetic_energy_and_motion": "O 61%, Ge 26%"}, {"frequency_cm-1": 330, "symmetry": "E", "area_percent_of_strongest": 13, "kinetic_energy_and_motion": "O 57%, Ge 26%, N 17%"}, {"frequency_cm-1": 360, "symmetry": "A", "area_percent_of_strongest": 4, "kinetic_energy_and_motion": "Ge 44%, N 34%, O 21%"}, {"frequency_cm-1": 396, "symmetry": "A", "area_percent_of_strongest": 1, "kinetic_energy_and_motion": "O 46%, Ge 27%, N 26%"}, {"frequency_cm-1": 398, "symmetry": "E", "area_percent_of_strongest": 6, "kinetic_energy_and_motion": "Ge 61%, O 25%"}, {"frequency_cm-1": 426, "symmetry": "A", "area_percent_of_strongest": 43, "kinetic_energy_and_motion": "N 68%, Ge 23%"}, {"frequency_cm-1": 524, "symmetry": "E", "area_percent_of_strongest": 5, "kinetic_energy_and_motion": "O 72%, Ge 27%; stretches Ge–O"}, {"frequency_cm-1": 561, "symmetry": "A", "area_percent_of_strongest": 48, "kinetic_energy_and_motion": "O 68%, Ge 28%"}, {"frequency_cm-1": 735, "symmetry": "E", "area_percent_of_strongest": 7, "kinetic_energy_and_motion": "O 48%, N 40%; stretches Ge–O and Ge–N"}, {"frequency_cm-1": 754, "symmetry": "A", "area_percent_of_strongest": "<1", "kinetic_energy_and_motion": "O 77%, Ge 20%; stretches Ge–O"}, {"frequency_cm-1": 766, "symmetry": "E", "area_percent_of_strongest": 2, "kinetic_energy_and_motion": "O 68%, Ge 17%, N 16%; stretches Ge–O"}, {"frequency_cm-1": 771, "symmetry": "E", "area_percent_of_strongest": 2, "kinetic_energy_and_motion": "O 53%, N 32%; stretches Ge–O and Ge–N"}, {"frequency_cm-1": 786, "symmetry": "E", "area_percent_of_strongest": 8, "kinetic_energy_and_motion": "N 50%, O 40%; stretches Ge–N and Ge–O"}, {"frequency_cm-1": 795, "symmetry": "A", "area_percent_of_strongest": 3, "kinetic_energy_and_motion": "O 83%; stretches Ge–O"}, {"frequency_cm-1": 805, "symmetry": "A", "area_percent_of_strongest": 11, "kinetic_energy_and_motion": "N 78%, O 15%; stretches Ge–N"}, {"frequency_cm-1": 827, "symmetry": "A", "area_percent_of_strongest": 100, "kinetic_energy_and_motion": "O 77%, Ge 17%; stretches Ge–O"}, {"frequency_cm-1": 847, "symmetry": "E", "area_percent_of_strongest": 2, "kinetic_energy_and_motion": "N 60%, O 36%; stretches Ge–N"}, {"frequency_cm-1": 871, "symmetry": "E", "area_percent_of_strongest": 2, "kinetic_energy_and_motion": "N 80%, O 16%; stretches Ge–N"}, {"frequency_cm-1": 874, "symmetry": "A", "area_percent_of_strongest": "<1", "kinetic_energy_and_motion": "N 88%; stretches Ge–N"}], "optical_modes_by_where_symmetry_allows_them": {"Raman and infrared": "21A + 21E"}, "mean_electronic_permittivity": 3.46}, "ground_state": {"method": "r²SCAN", "program": "dft", "energy_above_hull_meV_per_atom": 1, "magnetic_order": "none"}, "notes_on_the_results": {"notes": ["In the vibration at 827 cm⁻¹, with the largest move of an atom taken as 0.1 Å, the first-order changes of length include −0.02 to +0.12 Å for Ge–O (1.72 to 1.79 Å long, and changing most at 1.72), −0.04 to +0.03 Å for Ge–N (1.83 to 1.85 Å long, and changing most at 1.83) and −0.07 to 0.00 Å for Ba–O (2.70 to 3.19 Å long, and changing most at 2.75).", "For the three strongest lines, the sites with at least 15% of the kinetic energy are: O1 (44%) and O3 (32%) in the A line at 827 cm⁻¹; Ge2 (27%), O3 (25%), Ge1 (18%) and O1 (15%) in the A line at 277 cm⁻¹; O2 (66%) and Ge1 (15%) in the A line at 561 cm⁻¹. An element's sites are numbered in the structure's order.", "Polar modes are given at their transverse frequencies, with only the Raman area that is scattered within about 15 cm⁻¹ of those. Their longitudinal and oblique waves scatter at other frequencies, up to 892 cm⁻¹, and are left out of the lines, the total and the shares."]}, "run_times": {"this_property": ["r²SCAN DFPT Γ-point phonons, permittivity and Born charges with their ground state (22 atoms, 36 k-points, further k-points of its own for the field's response): 44 s on 16 vCPUs (AMD EPYC).", "r²SCAN DFPT Raman tensors and χ⁽²⁾ with their ground state (22 atoms, 12 k-points, 3×3×3 k-mesh for the density and further k-points of its own for the field's response): 95 s on 16 vCPUs (AMD EPYC).", "Together these used 37 vCPU-minutes."]}}